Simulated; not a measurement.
{"formula": "Ba2Ni7P4", "space_group": "Pmn2_1", "property": "plasma frequency and Fermi velocity", "method": {"name": "r²SCAN", "program": "The DFT code and BoltzTraP2 26.3.1", "known_error": "In our tests on 28 metals, its plasma frequencies missed the measured ones by 13% in the median and were mostly too high, most of all in the magnets Fe and FeSn, at 1.7 and 2.6 times the measured."}, "notes": ["BoltzTraP2 interpolated the bands from 630 irreducible k-points. The sums over the Fermi surface are at 300 K, without spin–orbit coupling. The plasma frequency is Drude's, unscreened. All electrons are taken to have one mean free path λ, which isn't calculated. Correlations that make electrons heavier are left out."], "structure": {"cell": {"a": 3.724, "b": 9.411, "c": 11.57}, "sites": [["Ba", "2a", 0, 0.0833, 0], ["Ba", "2a", 0, 0.395, 0.1756], ["Ni", "2a", 0, 0.1021, 0.6917], ["Ni", "2a", 0, 0.1798, 0.4119], ["Ni", "2a", 0, 0.4183, 0.4889], ["Ni", "2a", 0, 0.4317, 0.8649], ["Ni", "2a", 0, 0.7455, 0.0738], ["Ni", "2a", 0, 0.7504, 0.2829], ["Ni", "2a", 0, 0.8715, 0.7828], ["P", "2a", 0, 0.0011, 0.2755], ["P", "2a", 0, 0.3303, 0.6762], ["P", "2a", 0, 0.6471, 0.4519], ["P", "2a", 0, 0.6792, 0.8946]], "relaxed_in": "r²SCAN", "starting_structure": "a guess, made by putting other elements into another crystal's structure, and relaxing or resizing it with learned potentials"}, "values": {"plasma_frequency_eV": 1.96, "rms_fermi_velocity_1e5_m_per_s": 1.85, "resistivity_times_mean_free_path_1e-16_ohm_m2": 26.0, "lowest_plasma_frequency_eV": 1.47, "highest_plasma_frequency_eV": 2.53, "resistivity_times_mean_free_path_along_best_axis_1e-16_ohm_m2": 16.8, "resistivity_times_mean_free_path_along_worst_axis_1e-16_ohm_m2": 43.4}, "ground_state": {"method": "r²SCAN", "program": "dft", "energy_above_hull_meV_per_atom": 64, "magnetic_order": "none"}, "notes_on_the_results": {"notes": ["The plasma frequency is 2.53 eV along a, 1.71 along c and 1.47 along b, with a root mean square of 1.96. On their own k-mesh, these sums have 0.67 states per eV and atom at the Fermi level.", "The resistivity times λ is 16.8 × 10⁻¹⁶ Ω m² along a, 30.5 along c and 43.4 along b, with a harmonic mean of 26.0."]}, "run_times": {"this_property": ["r²SCAN single point with band energies, 8 runs (26 atoms, 126 k-points): from 43 s (bands at 46 k-points) to 3.5 min (bands at 320 k-points) on 16 vCPUs, summing to 17 min.", "BoltzTraP2, band interpolation and Boltzmann transport, 4 runs (26 atoms, 12 bands): from 2 s (46 irreducible k-points) to 4 s (630 irreducible k-points) on 4 vCPUs (AMD EPYC), summing to 12 s.", "Together these used 4.4 vCPU-hours."]}}